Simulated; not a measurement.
{"subject": "Segregation of Th to the Σ9 (221)[1-10] symmetric tilt boundary of Ir (fcc)", "series": ["Guests at the Σ9 (221)[1-10] symmetric tilt boundary of Ir (fcc), in which the guest changes", "Th at the grain boundaries of Ir (fcc), in which the boundary changes", "Th at the Σ9 (221)[1-10] symmetric tilt boundary of fcc metals, in which the host changes"], "method": "Plane-wave PAW r²SCAN, at a cutoff of 570 eV, with no spin–orbit coupling, zero-point energy or entropy. The periodic cell has 152 sites and one guest for every 0.89 nm² of the boundary, 9.8 Å from its images. Its size is fixed, and its second boundary, whose atoms are held, is 12.5 Å away. The learned potential PET-MAD proposed forms at the boundary from 21 starts. r²SCAN relaxed 6 of those forms, mostly the likeliest to be lowest. The perfect crystal, in a cell of 108 sites, was searched likewise. The starts had the guest both on sites and in holes, and an atom that it replaces goes to the perfect crystal. A guest beside a vacancy wasn't tried, and a large one may lie lower there. Relaxations ran to 0.015 eV/Å, looser than the program's default, on 4 k-points with a Gaussian smearing of 0.25 eV. Each energy is a single point on 28 k-points, at a smearing of 0.15 eV, with a search for lower electronic states, extrapolated to no smearing. In those the program solves a few k-points and interpolates to the rest, which isn't its default, and the search's trials take a coarser mesh. The other cells' meshes are about as dense. The other methods are such single points on r²SCAN's lowest structures, scaled to their own volume of Ir: PBEsol (330 eV, lengths × 0.9959) and RPBE (330 eV, lengths × 1.011). Neighbours are an element's atoms up to 1.25 times as far as its nearest. A segregation energy is a form's energy less that of the guest's lowest form in the perfect crystal, so a negative one means that the boundary binds it. Whether the guest would dissolve or precipitate isn't tested.", "known_errors": "In our tests on 14 cases in metals, twice the area moved the lowest segregation energy by 0.04 eV on average (6% of the mean size, and at most 0.20 eV), and the change in the work of separation by 0.05 eV on average (5% of the mean size, and at most 0.39 eV). Harder searches on other potentials found a form over 0.05 eV lower, in the bulk or at the boundary, in none of 40 random cases, and on the faces in 1 of 40.", "lab_check": "This sort missed its lab check, of segregation energies in metals. Differences between guests' enthalpies in one metal were off by 0.43 eV, or 139% of their measured size. The median of three of our higher-energy boundaries stood for a polycrystal. Ours is the lowest site's energy at 0 K, while a measurement is made hot, and averages over many sites.", "clean_boundary": {"method": "r²SCAN", "crystal": "fcc", "sigma": 9, "disorientation_deg": 38.94, "energy_J_m2": 1.286, "excess_volume_A": 0.3, "work_of_separation_J_m2": 4.45, "roomiest_hole_radius_A": 2.12, "roomiest_hole_radius_in_the_bulk_A": 1.92, "repeat_in_coincidence_cells": 1, "found_by": "A search of 1,811 trials on interatomic potentials, ranked by the learned PET-MAD, varied the grains' slide, the boundary's number of atoms and its repeat, at the crystal's composition. r²SCAN relaxed the lowest candidates, and this is the lowest of those that ended soundly, or the simplest that ties with it."}, "in_the_perfect_crystal": [{"form": "in place of Ir", "r²SCAN": {"site_without_the_guest": {"neighbours": "12 Ir at a mean 2.72 Å", "Voronoi_volume_A3": 14.2}, "guest_to_neighbours_A": {"Ir": [2.81, 2.81, 2.81, 2.81, 2.81, 2.81, 2.81, 2.81, 2.81, 2.81, 2.81, 2.81]}, "guest_Voronoi_volume_A3": 15.7, "largest_move_of_the_host_A": 0.09, "guest_Bader_charge_e": 1.69}}], "at_the_boundary": [{"form": "in place of Ir, 1.2 Å from the plane (the roomiest site)", "such_places_per_nm2": 9.02, "r²SCAN": {"site_without_the_guest": {"neighbours": "10 Ir at a mean 2.68 Å", "Voronoi_volume_A3": 15.4}, "guest_off_that_site_A": 0.58, "guest_to_neighbours_A": {"Ir": [2.59, 2.72, 2.72, 2.88, 2.88, 2.92, 3.07, 3.07, 3.07, 3.07]}, "guest_Voronoi_volume_A3": 18.1, "largest_move_of_the_host_A": 0.29, "guest_Bader_charge_e": 1.81, "segregation_energy_eV": -2.37}}, {"form": "in place of Ir, 2.4 Å from the plane", "such_places_per_nm2": 9.02, "r²SCAN": {"site_without_the_guest": {"neighbours": "11 Ir at a mean 2.71 Å", "Voronoi_volume_A3": 15.1}, "guest_off_that_site_A": 0.57, "guest_to_neighbours_A": {"Ir": [2.68, 2.68, 2.72, 2.72, 2.88, 2.88, 2.99, 2.99, 3.09, 3.09, 3.3]}, "guest_Voronoi_volume_A3": 17.6, "largest_move_of_the_host_A": 0.34, "guest_Bader_charge_e": 1.76, "segregation_energy_eV": -1.56}}, {"form": "in place of Ir, 1.7 Å from the plane", "such_places_per_nm2": 9.02, "r²SCAN": {"site_without_the_guest": {"neighbours": "11 Ir at a mean 2.72 Å", "Voronoi_volume_A3": 15.1}, "guest_off_that_site_A": 0.45, "guest_to_neighbours_A": {"Ir": [2.7, 2.7, 2.73, 2.73, 2.86, 2.86, 2.96, 3.01, 3.06, 3.06, 3.1, 3.1]}, "guest_Voronoi_volume_A3": 17.4, "largest_move_of_the_host_A": 0.22, "guest_Bader_charge_e": 1.74, "segregation_energy_eV": -1.31}}, {"form": "in place of Ir, 3.7 Å from the plane", "such_places_per_nm2": 9.02, "r²SCAN": {"site_without_the_guest": {"neighbours": "12 Ir at a mean 2.72 Å", "Voronoi_volume_A3": 14.2}, "guest_to_neighbours_A": {"Ir": [2.78, 2.81, 2.81, 2.82, 2.82, 2.82, 2.82, 2.85, 2.85, 2.99, 2.99, 3.0]}, "guest_Voronoi_volume_A3": 16.5, "largest_move_of_the_host_A": 0.37, "guest_Bader_charge_e": 1.74, "segregation_energy_eV": -0.98}}, {"form": "in place of Ir, 0.6 Å from the plane", "such_places_per_nm2": 9.02, "r²SCAN": {"site_without_the_guest": {"neighbours": "10 Ir at a mean 2.67 Å", "Voronoi_volume_A3": 14.9}, "guest_to_neighbours_A": {"Ir": [2.63, 2.79, 2.79, 2.82, 2.83, 2.83, 2.83, 2.86, 2.88, 2.88]}, "guest_Voronoi_volume_A3": 17.5, "largest_move_of_the_host_A": 0.23, "guest_Bader_charge_e": 1.69, "segregation_energy_eV": -0.89}}, {"form": "in place of Ir, 3.0 Å from the plane (the tightest site)", "such_places_per_nm2": 9.02, "r²SCAN": {"site_without_the_guest": {"neighbours": "12 Ir at a mean 2.71 Å", "Voronoi_volume_A3": 14.0}, "guest_to_neighbours_A": {"Ir": [2.72, 2.76, 2.76, 2.8, 2.8, 2.82, 2.82, 2.84, 2.88, 2.88, 2.9, 2.9]}, "guest_Voronoi_volume_A3": 15.9, "largest_move_of_the_host_A": 0.34, "guest_Bader_charge_e": 1.68, "segregation_energy_eV": 0.02}}], "lowest_form": {"segregation_energy_eV": {"r²SCAN": -2.37, "PBEsol": -2.29, "RPBE": -2.13}, "agreement": "The methods agree on the sign. In r²SCAN, PBEsol and RPBE the boundary binds the guest. They span 0.24 eV, or 10% of the largest."}, "cohesion": {"method": "The cell is parted at the weakest cut that was found for the clean boundary (others may be as weak) by 13 Å of vacuum, with a dipole correction, and relaxed. The change in the work of separation is the guest's energy on the faces less that in its lowest form at the boundary (Rice and Wang's measure), so a positive one strengthens it and a negative one embrittles it. This is ideal brittle parting, with no plasticity, and it matters only as far as the guest gathers there. r²SCAN relaxed 3 of the potential's forms on the faces.", "lab_check": "This sort passed its lab check, of the sign of a guest's effect on cohesion in metals. Most of those measurements are loose, and the size of the change is unchecked.", "with_the_guest_in_its_lowest_form_on_or_just_under_either_face": {"form": "in place of Ir, 0.6 Å beyond the outermost plane of a face", "r²SCAN": {"site_without_the_guest": {"neighbours": "7 Ir at a mean 2.65 Å"}, "guest_off_that_site_A": 0.62, "guest_to_neighbours_A": {"Ir": [2.9, 2.9, 2.93, 2.93, 3.03, 3.03, 3.11]}, "largest_move_of_the_host_A": 0.11, "guest_Bader_charge_e": 1.82, "change_in_work_function_eV": -1.04, "segregation_energy_eV": -4.89}, "change_in_work_of_separation_eV_per_guest": {"r²SCAN": -2.52, "PBEsol": -2.52, "RPBE": -2.1}, "at_this_coverage": {"r²SCAN": {"J_m2": -0.46, "percent_of_the_clean_work": -10.2}}, "agreement": "The methods agree on the sign. In r²SCAN, PBEsol and RPBE it lowers the work of separation of the boundary. They span 0.42 eV, or 17% of the largest."}, "with_the_guest_left_where_that_cut_finds_it": {"form": "in place of Ir, 0.3 Å beyond the outermost plane of a face", "r²SCAN": {"site_without_the_guest": {"neighbours": "9 Ir at a mean 2.68 Å"}, "guest_off_that_site_A": 0.94, "guest_to_neighbours_A": {"Ir": [2.79, 2.79, 2.92, 2.92, 2.96, 2.96, 3.43, 3.44, 3.44]}, "largest_move_of_the_host_A": 0.09, "guest_Bader_charge_e": 1.85, "change_in_work_function_eV": -0.92, "segregation_energy_eV": -4.4}, "change_in_work_of_separation_eV_per_guest": {"r²SCAN": -2.02, "PBEsol": -1.95, "RPBE": -1.67}, "at_this_coverage": {"r²SCAN": {"J_m2": -0.36, "percent_of_the_clean_work": -8.2}}, "agreement": "The methods agree on the sign. In r²SCAN, PBEsol and RPBE it lowers the work of this parting, which isn't the easiest. They span 0.35 eV, or 17% of the largest."}}, "structure": {"about": "The lowest form at the boundary, relaxed in r²SCAN, in Å, from the guest outwards. The boundary is normal to z.", "cell": [[5.438, 8.156, 0.0], [-5.438, 8.156, 0.0], [0.0, 0.0, 24.958]], "atoms": "Th 0.00 0.00 0.00; Ir 0.00 -2.33 1.13; Ir -1.47 2.29 0.05; Ir 1.47 2.29 0.05; Ir 2.80 -0.16 -0.63; Ir -2.80 -0.16 -0.63; Ir 0.00 1.68 2.40; Ir 1.37 1.20 -2.47; Ir -1.37 1.20 -2.47; Ir -1.38 -2.48 -1.17; Ir 1.39 -2.48 -1.17; Ir 0.00 -1.07 -3.06; Ir 1.35 -0.65 3.01; Ir -1.35 -0.65 3.01; Ir -2.69 -2.07 1.14; Ir 2.69 -2.07 1.14; Ir 2.72 1.57 2.33; Ir -2.72 1.57 2.33; Ir 0.00 3.46 -1.83; Ir -2.71 -1.07 -3.09; Ir 2.71 -1.07 -3.09; Ir -1.35 3.97 1.86; Ir 1.35 3.98 1.86; Ir 0.00 -2.94 3.71; Ir 2.73 3.46 -1.87; Ir -2.73 3.46 -1.88; Ir -1.40 -4.32 1.85; Ir 1.40 -4.32 1.85; Ir 4.09 1.21 -2.50; Ir -4.09 1.21 -2.50; Ir 0.00 0.72 4.92; Ir 0.00 -4.68 -1.84; Ir 0.00 2.55 -4.38; Ir -4.06 -0.64 3.01; Ir 4.06 -0.64 3.01; Ir -1.35 -3.31 -3.74; Ir 1.35 -3.32 -3.74; Ir 1.35 0.27 -5.01; Ir -1.35 0.27 -5.01; Ir -2.71 -2.89 3.69; Ir 2.71 -2.89 3.69; Ir -1.37 2.99 4.33; Ir 1.37 2.99 4.33; Ir -2.70 0.71 4.92; Ir 2.70 0.71 4.92; Ir -2.73 2.57 -4.42; Ir 2.73 2.57 -4.42; Ir -1.36 5.69 -1.15; Ir 1.36 5.69 -1.14; Ir 1.35 -1.55 5.61; Ir -1.35 -1.55 5.61; Ir 0.00 -1.97 -5.68; Ir 0.00 6.11 1.15; Ir 1.35 -6.10 0.03; Ir -1.36 -6.10 0.03; Ir -1.36 4.83 -3.73; Ir 1.36 4.83 -3.73; Ir 0.00 5.29 3.71; Ir 4.08 0.27 -5.03; Ir -4.08 0.27 -5.02; Ir 2.71 -1.97 -5.66; Ir -2.71 -1.97 -5.66; Ir -1.36 -5.20 4.32; Ir 1.36 -5.20 4.32; Ir 0.00 -6.61 2.30; Ir -4.07 -1.53 5.60; Ir 4.07 -1.53 5.60; Ir 0.00 1.65 -6.91; Ir 0.00 -5.59 -4.41; Ir -1.36 2.08 6.86; Ir 1.36 2.08 6.86; Ir 0.00 -3.84 6.23; Ir 0.00 -0.15 7.50; Ir -1.36 3.94 -6.29; Ir 1.36 3.94 -6.29; Ir 0.00 4.34 6.23; Ir 2.72 1.65 -6.93; Ir -2.72 1.65 -6.93; Ir -1.37 -4.22 -6.29; Ir 1.37 -4.22 -6.29; Ir 1.36 -0.61 -7.58; Ir -1.36 -0.61 -7.58; Ir 0.00 7.09 -3.09; Ir 2.71 -3.82 6.23; Ir -2.71 -3.83 6.23; Ir -2.71 -0.16 7.50; Ir 2.72 -0.16 7.50; Ir 0.00 8.04 -0.55; Ir 0.00 6.18 -5.65; Ir -1.36 -2.45 8.13; Ir 1.36 -2.45 8.13; Ir -4.08 -0.62 -7.59; Ir 4.08 -0.62 -7.59; Ir 0.00 -2.88 -8.20; Ir 0.00 -7.44 4.92; Ir -2.72 -2.87 -8.21; Ir 2.72 -2.87 -8.21; Ir -1.36 -6.08 6.86; Ir 1.36 -6.08 6.86; Ir 1.36 3.00 -8.83; Ir -1.36 3.00 -8.83; Ir 0.00 3.45 8.79; Ir 0.00 -6.51 -6.92; Ir 0.00 0.74 -9.49; Ir -1.36 1.19 9.42; Ir 1.36 1.19 9.42; Ir 0.00 5.28 -8.21; Ir -2.72 3.44 8.79; Ir 2.72 3.44 8.79; Ir -2.72 0.74 -9.49; Ir 2.72 0.74 -9.49; Ir 0.00 -4.71 8.79; Ir -1.36 5.71 8.12; Ir 1.36 5.71 8.12; Ir 0.00 -1.08 10.04; Ir 1.36 -5.15 -8.83; Ir -1.36 -5.15 -8.83; Ir -4.08 1.19 9.42; Ir 4.08 1.19 9.42; Ir -1.36 -1.49 -10.15; Ir 1.36 -1.49 -10.15; Ir -2.72 -1.08 10.03; Ir 2.72 -1.08 10.03; Ir 0.00 8.00 7.49; Ir -4.08 -1.49 -10.15; Ir 4.08 -1.49 -10.15; Ir -1.36 -3.35 10.69; Ir 1.36 -3.35 10.69; Ir 0.00 -3.82 -10.71; Ir 0.00 4.33 -10.71; Ir -1.36 2.15 -11.33; Ir 1.36 2.15 -11.33; Ir 0.00 2.59 11.36; Ir -2.72 -3.82 -10.71; Ir 2.72 -3.82 -10.71; Ir -1.36 4.81 10.69; Ir 1.36 4.81 10.69; Ir -2.72 2.59 11.36; Ir 2.72 2.59 11.36; Ir -1.36 0.26 11.92; Ir 1.36 0.26 11.92; Ir 0.00 -7.42 -9.49; Ir 0.00 7.07 10.03; Ir 0.00 -1.92 -12.42; Ir -4.08 0.26 11.92; Ir 4.08 0.26 11.92; Ir 0.00 -5.57 11.36; Ir -2.72 -1.92 -12.42; Ir 2.72 -1.92 -12.42; Ir -1.36 -6.00 -11.33; Ir 1.36 -6.00 -11.33; Ir 0.00 6.23 -12.42"}, "run_times": ["relaxations with the learned potential PET-MAD, which propose the guest's sites, 3 runs (108 to 152 atoms): 124 to 376 s each on 16 vCPUs (AMD EPYC, Intel Xeon).", "r²SCAN relaxation, 4 runs (108 to 109 atoms): 135 to 520 s each on 8 vCPUs (AMD EPYC).", "r²SCAN single point, with a search for lower electronic states, in the DFT code, 3 runs (108 to 152 atoms): 302 to 891 s each on 16 vCPUs (AMD EPYC).", "PBEsol stresses of the perfect crystal, for its lattice, in the DFT code (1 atoms): 5 s on 16 vCPUs (AMD EPYC).", "PBEsol single point, with a search for lower electronic states, in the DFT code, 2 runs (108 atoms): 139 to 169 s each on 8 vCPUs (AMD EPYC).", "RPBE stresses of the perfect crystal, for its lattice, in the DFT code (1 atoms): 5 s on 16 vCPUs (AMD EPYC).", "RPBE single point, with a search for lower electronic states, in the DFT code, 2 runs (108 atoms): 145 to 184 s each on 8 vCPUs (AMD EPYC).", "r²SCAN relaxation, 5 runs (152 atoms): 17 to 26 s each on one H200.", "r²SCAN relaxation, 7 runs (152 atoms): 291 to 544 s each on 16 vCPUs (AMD EPYC).", "r²SCAN single point, with a search for lower electronic states, in the DFT code, 9 runs (152 atoms): 52 to 88 s each on one H200.", "PBEsol single point, with a search for lower electronic states, in the DFT code, 5 runs (152 atoms): 26 to 37 s each on one H200.", "RPBE single point, with a search for lower electronic states, in the DFT code, 4 runs (152 atoms): 24 to 34 s each on one H200.", "r²SCAN relaxation (152 atoms): 26 s on one H100.", "RPBE single point, with a search for lower electronic states, in the DFT code (152 atoms): 37 s on one H100."]}